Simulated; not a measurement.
{"material": "Fm-3m GeTe(100) on Pnma MoO₃(100)", "family": "junctions of semiconductors and insulators", "design": {"substrate": "MoO3", "film": "GeTe Fm-3m", "fit": 1}, "method": "One abrupt interface between two stoichiometric slabs in vacuum, at 0 K, with the film strained to the substrate. Indices are on the axes of each space group's standard setting. Each crystal was relaxed beforehand in r²SCAN+rVV10 in VASP. The learned potential PET-MAD ranked its faces and endings, and with D3 chose the arrangement, and but for magnetic metals and some other magnets set the film's thinning and inner displacements and each slab's far face, which DFT holds as they are. r²SCAN+rVV10 in our DFT code (PAW, 480 eV, dipole correction) relaxed up to 6 Å on each side of the interface, and the same atoms of each slab alone, for up to three pairs of endings. The values are those of the pair with the highest work of separation less the cost of its two cuts, which is the potential's less what the bare slabs gain in DFT. Band edges are those of the unstrained bulk crystals in HSE06, plus any spin–orbit shift from r²SCAN in VASP, lined up by the atoms' potentials in each slab's middle, and followed to the interface along any field there.", "check_against_measurements": {"summary": "The valence offsets were compared with published measurements on 103 pairs, whatever face was measured, and the conduction offsets on 40, many of them derived from measured gaps. They were 0.91 and 0.93 eV off (root mean square). Half of the valence offsets were within 0.38 eV, but 19 missed by over 1 eV, and the worst by 3.9 eV. Sorted afterwards, those with a face that is said to be made neutral by a partly filled plane, or with a warning of a field, did no better than predicting no change, and those with a gap of over 6 eV were about 1.2 eV off. The work and the dipole are unchecked. About a fifth of the library was added after this comparison: most of its magnets, ordered alloys and semimetals, every crystal of over 24 atoms, and those with Pr, Nd or a noble gas.", "properties": {"valence offset": {"bar": "missed, with a mean error in a change of 0.92 eV, against a bar of 0.35 and 1.76 for predicting no change", "least_change_taken_as_resolved": "0.95 eV"}, "conduction offset": {"bar": "missed, with a mean error in a change of 0.70 eV, against a bar of 0.35 and 1.42 for predicting no change", "least_change_taken_as_resolved": "0.95 eV"}}}, "known_limit": "Our DFT code often warns that a k-mesh, which is shifted off Γ, lacks the crystal's symmetry. For 107 bulk crystals with that warning, the HSE06 gaps were within 0.1 eV of VASP's. Its effect on the slabs is untested.", "warnings": ["Spin–orbit coupling may close or invert GeTe's gap, which these edges don't allow for, so they may be out by a few tenths of an eV.", "Nothing tests how far the two crystals would react in time, or whether this interface could be grown. Other faces, endings or oxygen contents can give very different values."], "caution": "Some of these results are doubtful; see the notes after them.", "substrate": {"formula": "MoO3", "space_group": "Pnma", "lattice_lengths_A": [13.616, 3.687, 3.901], "face": "(100)", "cells_in_the_ending": 1, "outer_planes_before_relaxing": "O, MoO at 1.8 Å, O at 2.2 Å", "on_the_relaxed_bare_face": "each element's outermost atom lies at a depth of 0.0 Å for O and 1.7 Å for Mo", "hse06_gap_eV": 3.2, "r2scan_rvv10_gap_without_spin_orbit_coupling_eV": 2.25, "spin_orbit_coupling_included": true, "bare_ionisation_energy_eV": 9.53, "bare_electron_affinity_eV": 6.33}, "film": {"formula": "GeTe", "space_group": "Fm-3m", "lattice_lengths_A": [5.945, 5.945, 5.945], "face": "(100)", "cells_in_the_ending": 1, "outer_planes_before_relaxing": "GeTe, GeTe at 3.0 Å", "on_the_relaxed_bare_face": "each element's outermost atom lies at a depth of 0.0 Å for Te and 0.2 Å for Ge", "note": "The lattice lengths are the unstrained crystal's, and the bare levels the strained film's.", "hse06_gap_eV": 0.28, "r2scan_rvv10_gap_without_spin_orbit_coupling_eV": 0.12, "spin_orbit_coupling_included": true, "bare_ionisation_energy_eV": 4.29, "bare_electron_affinity_eV": 4.01}, "fit": "4 cells of GeTe(100) on 5 of MoO₃(100), with [01-1] along [02-1], in 71.9 Å² and 184 atoms; the film is strained by +3.8% and −1.9% in the plane and +0.1% along its normal", "values": {"valence_offset_eV": 3.2, "conduction_offset_eV": 0.27, "work_of_separation_J_per_m2": 0.34, "shortest_distance_across_A": 1.98, "interface_dipole_eV": -2.04, "alignment": "staggered (type II), with the lower conduction edge in MoO₃ and the higher valence edge in GeTe"}, "standard_errors": {"valence_offset_eV": 0.2, "conduction_offset_eV": 0.2, "interface_dipole_eV": 0.2}, "definitions": {"valence_offset_eV": "The film's valence edge less the substrate's.", "conduction_offset_eV": "The film's conduction edge less the substrate's.", "work_of_separation_J_per_m2": "The energy to part the interface into two relaxed slabs, with the film still strained.", "shortest_distance_across_A": "The shortest distance between an atom of the substrate and one of the film.", "interface_dipole_eV": "How far joining raises the film's levels against the substrate's, from where a common vacuum level puts them.", "standard_errors": "Rough allowances for tied endings, a field in a slab, charge in r²SCAN's bands or a semimetal's gap on the k-mesh. They aren't statistical, and leave out the method's own error."}, "search": ["the learned potential PET-MAD, with D3's dispersion, relaxed 32 placings, and has a work of separation of 0.43 J/m² for this one", "MoO₃ ends, before relaxing and in one cell of its face, in O, MoO at 1.8 Å, O at 2.2 Å", "GeTe ends, before relaxing and in one cell of its face, in GeTe, GeTe at 3.0 Å"], "other_endings": [], "bonding": "shortest distance across 1.98 Å (Ge–O, the film's atom first); contacts within 1.17 times their covalent radii and 0.7 Å of both atoms' shortest: Ge–O 1.4 per nm² at 1.98 Å", "structure": {"cell_A": [[-7.374, 3.901, 0.0], [-3.687, -7.803, 0.0], [0.0, 0.0, 57.6]], "symbols": "O Mo O O O O Mo O O Mo O O O O Mo O O Mo O O O O Mo O O Mo O O O O Mo O O Mo O O O O Mo O O Mo O O O O Mo O O Mo O O O O Mo O O Mo O O O O Mo O O Mo O O O O Mo O O Mo O O O O Mo O O Mo O O O O Mo O O Mo O O O O Mo O O Mo O O O O Mo O O Mo O O O O Mo O O Mo O O O O Mo O Ge Te Ge Te Ge Te Ge Te Ge Te Ge Te Ge Te Ge Te Ge Te Ge Te Ge Te Ge Te Ge Te Ge Te Ge Te Ge Te Ge Te Ge Te Ge Te Ge Te Ge Te Ge Te Ge Te Ge Te Ge Te Ge Te Ge Te Ge Te Ge Te Ge Te Ge Te Ge Te", "substrate_atoms": 120, "positions_from_the_learned_potential_A": [[-6.45, -3.79, 7.12], [-6.45, -3.62, 8.77], [-6.46, -1.89, 8.99], [-4.61, -3.92, 9.31], [-6.46, 0.0, 11.15], [-4.61, -2.02, 11.45], [-4.61, -0.29, 11.68], [-4.61, -0.13, 13.34], [-6.45, -2.08, 13.94], [-6.45, -2.25, 15.6], [-6.45, -0.08, 15.83], [-4.61, -1.95, 16.14], [-6.45, -1.95, 17.96], [-4.61, -3.82, 18.26], [-4.61, -1.65, 18.49], [-4.61, -1.82, 20.15], [-6.45, -3.77, 20.75], [-6.44, -3.62, 22.4], [-6.44, -1.89, 22.65], [-4.61, -3.91, 23.01], [-6.45, -0.02, 24.79], [-4.58, -1.99, 25.27], [-4.59, -0.24, 25.28], [-4.54, 0.12, 26.93], [-6.45, 0.11, 7.12], [-6.45, 0.28, 8.77], [-6.46, 2.02, 8.99], [-4.61, -0.02, 9.31], [-10.14, -3.9, 11.15], [-4.61, 1.88, 11.45], [-8.3, -4.19, 11.68], [-8.3, -4.04, 13.34], [-6.45, 1.82, 13.94], [-6.45, 1.65, 15.6], [-10.14, -3.98, 15.83], [-4.61, 1.95, 16.14], [-6.45, 1.95, 17.96], [-4.61, 0.08, 18.26], [-4.61, 2.25, 18.49], [-4.61, 2.08, 20.15], [-6.45, 0.13, 20.75], [-6.46, 0.28, 22.41], [-6.44, 2.01, 22.65], [-4.61, -0.01, 23.01], [-10.2, -3.92, 24.8], [-4.6, 1.92, 25.04], [-8.32, -4.16, 25.28], [-8.45, -3.97, 26.95], [-2.77, -3.79, 7.12], [-2.77, -3.62, 8.77], [-2.77, -1.89, 8.99], [-8.3, -0.02, 9.31], [-2.77, 0.0, 11.15], [-8.3, 1.88, 11.45], [-0.92, -0.29, 11.68], [-0.92, -0.13, 13.34], [-2.77, -2.08, 13.94], [-2.77, -2.25, 15.6], [-2.77, -0.08, 15.83], [-8.3, 1.95, 16.14], [-2.77, -1.95, 17.96], [-8.3, 0.08, 18.26], [-0.92, -1.65, 18.49], [-0.92, -1.82, 20.15], [-2.77, -3.77, 20.75], [-2.77, -3.62, 22.4], [-2.78, -1.89, 22.66], [-8.31, -0.01, 22.99], [-2.72, -0.0, 24.78], [-8.3, 1.8, 25.14], [-0.94, -0.37, 25.35], [-0.99, -0.23, 27.03], [-2.77, 0.11, 7.12], [-2.77, 0.28, 8.77], [-6.46, -5.79, 8.99], [-0.93, -0.02, 9.31], [-6.46, -3.9, 11.15], [-4.61, -5.92, 11.45], [-4.61, -4.19, 11.68], [-4.61, -4.04, 13.34], [-6.45, -5.99, 13.94], [-6.45, -6.15, 15.6], [-6.45, -3.98, 15.83], [-4.61, -5.85, 16.14], [-6.45, -5.85, 17.96], [-0.92, 0.08, 18.26], [-4.61, -5.55, 18.49], [-4.61, -5.72, 20.15], [-2.77, 0.13, 20.75], [-2.76, 0.29, 22.4], [-6.45, -5.78, 22.66], [-0.92, -0.01, 22.92], [-6.4, -3.88, 24.95], [-4.61, -5.88, 25.31], [-4.6, -4.17, 25.45], [-4.56, -3.97, 27.22], [-10.14, -3.79, 7.12], [-10.14, -3.62, 8.77], [-2.77, -5.79, 8.99], [-8.3, -3.92, 9.31], [-2.77, -3.9, 11.15], [-8.3, -2.02, 11.45], [-8.3, -0.29, 11.68], [-8.3, -0.13, 13.34], [-10.14, -2.08, 13.94], [-10.14, -2.25, 15.6], [-2.77, -3.98, 15.83], [-8.3, -1.95, 16.14], [-2.77, -5.85, 17.96], [-8.3, -3.82, 18.26], [-8.3, -1.65, 18.49], [-8.3, -1.82, 20.15], [-10.14, -3.77, 20.75], [-10.14, -3.62, 22.4], [-2.77, -5.79, 22.67], [-8.28, -3.9, 23.01], [-2.8, -3.92, 24.93], [-8.31, -2.05, 25.04], [-8.27, -0.33, 25.31], [-8.18, -0.24, 26.99], [-7.12, -4.42, 50.31], [-2.56, 0.12, 50.48], [-2.53, 0.4, 47.64], [-7.16, -4.73, 47.54], [-7.14, -4.59, 44.5], [-2.53, 0.28, 44.5], [-2.53, 0.28, 41.52], [-7.14, -4.59, 41.52], [-7.14, -4.59, 38.55], [-2.53, 0.28, 38.55], [-2.53, 0.28, 35.57], [-7.14, -4.59, 35.57], [-7.11, -4.77, 32.39], [-2.52, 0.36, 32.52], [-2.6, -0.03, 29.7], [-7.14, -4.58, 29.64], [-3.44, -6.37, 50.31], [-6.25, 2.07, 50.48], [-6.21, 2.35, 47.64], [-3.47, -6.68, 47.54], [-3.45, -6.55, 44.5], [-6.22, 2.23, 44.5], [-6.22, 2.23, 41.52], [-3.45, -6.55, 41.52], [-3.45, -6.55, 38.55], [-6.22, 2.23, 38.55], [-6.22, 2.23, 35.57], [-3.45, -6.55, 35.57], [-3.48, -6.69, 32.33], [-6.21, 2.34, 32.44], [-6.27, 1.89, 29.63], [-3.44, -6.53, 29.54], [-5.28, -0.52, 50.31], [-4.41, -3.79, 50.48], [-4.37, -3.5, 47.64], [-5.31, -0.83, 47.54], [-5.3, -0.69, 44.5], [-4.37, -3.62, 44.5], [-4.37, -3.62, 41.52], [-5.3, -0.69, 41.52], [-5.3, -0.69, 38.55], [-4.37, -3.62, 38.55], [-4.37, -3.62, 35.57], [-5.3, -0.69, 35.57], [-5.31, -0.93, 32.43], [-4.36, -3.55, 32.62], [-4.44, -3.93, 29.19], [-5.3, -0.72, 29.7], [-1.59, -2.47, 50.31], [-8.09, -1.84, 50.48], [-8.06, -1.55, 47.64], [-1.63, -2.78, 47.54], [-1.61, -2.64, 44.5], [-8.06, -1.67, 44.5], [-8.06, -1.67, 41.52], [-1.61, -2.64, 41.52], [-1.61, -2.64, 38.55], [-8.06, -1.67, 38.55], [-8.06, -1.67, 35.57], [-1.61, -2.64, 35.57], [-1.66, -2.84, 32.41], [-8.05, -1.6, 32.53], [-8.12, -1.99, 29.69], [-1.65, -2.62, 29.64]], "relaxed_positions_A": [[-6.45, -3.79, 7.12], [-6.45, -3.62, 8.77], [-6.46, -1.89, 8.99], [-4.61, -3.92, 9.31], [-6.46, 0.0, 11.15], [-4.61, -2.02, 11.45], [-4.61, -0.29, 11.68], [-4.61, -0.13, 13.34], [-6.45, -2.08, 13.94], [-6.45, -2.25, 15.6], [-6.45, -0.08, 15.83], [-4.61, -1.95, 16.14], [-6.45, -1.95, 17.96], [-4.61, -3.82, 18.26], [-4.61, -1.65, 18.49], [-4.61, -1.82, 20.15], [-6.45, -3.77, 20.75], [-6.45, -3.61, 22.41], [-6.44, -1.88, 22.63], [-4.61, -3.9, 23.01], [-6.45, -0.06, 24.75], [-4.59, -2.0, 25.22], [-4.59, -0.21, 25.28], [-4.5, 0.07, 26.93], [-6.45, 0.11, 7.12], [-6.45, 0.28, 8.77], [-6.46, 2.02, 8.99], [-4.61, -0.02, 9.31], [-10.14, -3.9, 11.15], [-4.61, 1.88, 11.45], [-8.3, -4.19, 11.68], [-8.3, -4.04, 13.34], [-6.45, 1.82, 13.94], [-6.45, 1.65, 15.6], [-10.14, -3.98, 15.83], [-4.61, 1.95, 16.14], [-6.45, 1.95, 17.96], [-4.61, 0.08, 18.26], [-4.61, 2.25, 18.49], [-4.61, 2.08, 20.15], [-6.45, 0.13, 20.75], [-6.46, 0.3, 22.41], [-6.46, 2.03, 22.63], [-4.61, 0.01, 22.95], [-10.18, -3.95, 24.72], [-4.61, 1.91, 25.04], [-8.31, -4.12, 25.26], [-8.43, -3.98, 26.94], [-2.77, -3.79, 7.12], [-2.77, -3.62, 8.77], [-2.77, -1.89, 8.99], [-8.3, -0.02, 9.31], [-2.77, 0.0, 11.15], [-8.3, 1.88, 11.45], [-0.92, -0.29, 11.68], [-0.92, -0.13, 13.34], [-2.77, -2.08, 13.94], [-2.77, -2.25, 15.6], [-2.77, -0.08, 15.83], [-8.3, 1.95, 16.14], [-2.77, -1.95, 17.96], [-8.3, 0.08, 18.26], [-0.92, -1.65, 18.49], [-0.92, -1.82, 20.15], [-2.77, -3.77, 20.75], [-2.77, -3.61, 22.41], [-2.78, -1.88, 22.63], [-8.31, 0.0, 22.94], [-2.75, -0.04, 24.69], [-8.3, 1.83, 25.12], [-0.93, -0.3, 25.27], [-1.01, -0.13, 26.95], [-2.77, 0.11, 7.12], [-2.77, 0.28, 8.77], [-6.46, -5.79, 8.99], [-0.93, -0.02, 9.31], [-6.46, -3.9, 11.15], [-4.61, -5.92, 11.45], [-4.61, -4.19, 11.68], [-4.61, -4.04, 13.34], [-6.45, -5.99, 13.94], [-6.45, -6.15, 15.6], [-6.45, -3.98, 15.83], [-4.61, -5.85, 16.14], [-6.45, -5.85, 17.96], [-0.92, 0.08, 18.26], [-4.61, -5.55, 18.49], [-4.61, -5.72, 20.15], [-2.77, 0.13, 20.75], [-2.77, 0.3, 22.41], [-6.45, -5.77, 22.63], [-0.93, 0.01, 22.93], [-6.43, -3.91, 24.8], [-4.61, -5.88, 25.17], [-4.6, -4.13, 25.33], [-4.6, -4.03, 27.1], [-10.14, -3.79, 7.12], [-10.14, -3.62, 8.77], [-2.77, -5.79, 8.99], [-8.3, -3.92, 9.31], [-2.77, -3.9, 11.15], [-8.3, -2.02, 11.45], [-8.3, -0.29, 11.68], [-8.3, -0.13, 13.34], [-10.14, -2.08, 13.94], [-10.14, -2.25, 15.6], [-2.77, -3.98, 15.83], [-8.3, -1.95, 16.14], [-2.77, -5.85, 17.96], [-8.3, -3.82, 18.26], [-8.3, -1.65, 18.49], [-8.3, -1.82, 20.15], [-10.14, -3.77, 20.75], [-10.14, -3.6, 22.41], [-2.78, -5.77, 22.63], [-8.29, -3.89, 22.94], [-2.79, -3.93, 24.79], [-8.32, -2.04, 25.03], [-8.28, -0.28, 25.3], [-8.23, -0.23, 26.98], [-7.14, -4.28, 50.25], [-2.57, 0.25, 50.42], [-2.54, 0.54, 47.58], [-7.17, -4.6, 47.47], [-7.15, -4.46, 44.43], [-2.54, 0.42, 44.43], [-2.54, 0.42, 41.46], [-7.15, -4.46, 41.46], [-7.15, -4.46, 38.48], [-2.54, 0.42, 38.48], [-2.54, 0.42, 35.51], [-7.15, -4.46, 35.51], [-7.09, -4.71, 32.34], [-2.53, 0.4, 32.46], [-2.56, 0.06, 29.7], [-7.12, -4.52, 29.58], [-3.45, -6.23, 50.25], [-6.26, 2.2, 50.42], [-6.23, 2.49, 47.58], [-3.48, -6.55, 47.47], [-3.46, -6.41, 44.43], [-6.23, 2.37, 44.43], [-6.23, 2.37, 41.46], [-3.46, -6.41, 41.46], [-3.46, -6.41, 38.48], [-6.23, 2.37, 38.48], [-6.23, 2.37, 35.51], [-3.46, -6.41, 35.51], [-3.46, -6.6, 32.24], [-6.21, 2.41, 32.41], [-6.24, 1.98, 29.64], [-3.43, -6.48, 29.45], [-5.29, -0.38, 50.25], [-4.42, -3.65, 50.42], [-4.38, -3.36, 47.58], [-5.32, -0.7, 47.47], [-5.31, -0.56, 44.43], [-4.39, -3.48, 44.43], [-4.39, -3.48, 41.46], [-5.31, -0.56, 41.46], [-5.31, -0.56, 38.48], [-4.39, -3.48, 38.48], [-4.39, -3.48, 35.51], [-5.31, -0.56, 35.51], [-5.28, -0.88, 32.39], [-4.36, -3.5, 32.56], [-4.41, -3.88, 29.06], [-5.31, -0.65, 29.66], [-1.61, -2.33, 50.25], [-8.1, -1.7, 50.42], [-8.07, -1.41, 47.58], [-1.64, -2.65, 47.47], [-1.62, -2.51, 44.43], [-8.07, -1.53, 44.43], [-8.07, -1.53, 41.46], [-1.62, -2.51, 41.46], [-1.62, -2.51, 38.48], [-8.07, -1.53, 38.48], [-8.07, -1.53, 35.51], [-1.62, -2.51, 35.51], [-1.65, -2.78, 32.35], [-8.07, -1.56, 32.48], [-8.07, -1.9, 29.71], [-1.62, -2.53, 29.58]], "largest_force_eV_per_A": 0.058}, "notes_on_the_results": {"warnings": ["In r²SCAN's narrower gaps the two crystals' bands overlap, so charge that passes between them may make the offsets too small."]}, "run_times": ["structure search with the learned potential PET-MAD and D3 (184 atoms): 490 s on 16 vCPUs (AMD EPYC).", "r²SCAN+rVV10 potentials and edges of a bulk crystal in our DFT code, 2 runs (2 to 16 atoms): 3 to 6 s each on 16 vCPUs (AMD EPYC).", "HSE06 band edges of a bulk crystal in our DFT code, 2 runs (2 to 16 atoms): 5 to 13 s each on 16 vCPUs (AMD EPYC, Intel Xeon).", "r²SCAN+rVV10 relaxation of a slab in our DFT code, 3 runs (64 to 184 atoms): 145 to 525 s each on 16 vCPUs (AMD EPYC, Intel Xeon).", "r²SCAN+rVV10 single point of a slab in our DFT code (184 atoms): 459 s on 60 vCPUs (AMD EPYC).", "r²SCAN+rVV10 single point of a slab in our DFT code, 2 runs (64 to 120 atoms): 126 to 153 s each on 16 vCPUs (AMD EPYC)."]}